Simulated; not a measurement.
{"formula": "Y(TeO3)Cl", "space_group": "Pnma", "property": "orbital make-up of the electronic states", "method": {"name": "r²SCAN, with Löwdin's projections of the states", "program": "our DFT code", "known_error": "In our tests on 61 crystals, our DFT code and VASP agreed within 0.05 eV on a centre and 1 point on a share nine times in ten, but another choice of orbitals often changes a share by 10 to 60% of itself, and typically moves a centre by 0.1 eV, or by 0.3 for an early metal's d and 0.7 for a metal's p."}, "notes": ["Our DFT code projects the states on free atoms' orbitals, made orthogonal by Löwdin's method, and our own script averages over energy, so counts and shares are approximate.", "A shell's centre is the mean energy of the middle 80% of its filled states, over all its element's atoms, and its marks are the means around their 10% and 90% points. Its count includes its share of the bonds, so a formally empty shell has one too.", "What a shell has below the lowest energy that is counted, as in the 2s bands of N, O and F, is left out, so its count can be short.", "Energies are from the valence-band top, and states are counted down to −12 eV, or −17 for Te 5s. A shell may have gaps between its marks, so its centre is a mean and needn't be a level. Weight in a distant band can pull a mark far out, and the centre too.", "The shares of the highest filled and the lowest empty state are means over any states that are degenerate with them. Those within 0.3 eV can differ, since a flatter band nearby can outweigh that state.", "The rest of the states lies in shells that aren't named, such as most elements' outer s, or in no orbital, as between the atoms. Most metals' empty p shells aren't projected on, so their neighbours' counts and shares take in part of that weight.", "The d shell of Y is wide enough to take in part of the neighbours' states, so its weight in the filled states can be too high.", "These states are calculated without spin–orbit coupling, which would split Te 5p.", "The remaining notes are on the crystal's structure and ground state.", "The gap in r²SCAN is typically 20 to 30% too narrow, by our tests."], "values": {"filled_shells": {"Y 4d": {"electrons_per_atom": 1.2, "centre_eV": -2.45, "lower_mark_eV": -4.7, "upper_mark_eV": -1.0}, "Te 5s": {"electrons_per_atom": 1.3, "centre_eV": -7.51, "lower_mark_eV": -9.1, "upper_mark_eV": -0.5}, "Te 5p": {"electrons_per_atom": 1.9, "centre_eV": -3.67, "lower_mark_eV": -4.6, "upper_mark_eV": -0.8}, "Cl 3p": {"electrons_per_atom": 5.6, "centre_eV": -1.28, "lower_mark_eV": -2.4, "upper_mark_eV": -0.5}, "O 2p": {"electrons_per_atom": 5.0, "centre_eV": -2.06, "lower_mark_eV": -4.7, "upper_mark_eV": -0.5}}, "shares_within_0.3_eV_of_the_valence_band_top_percent": {"O 2p": 57, "Cl 3p": 19, "Te 5s": 10, "Te 5p": 9, "Y 4d": 2, "the rest": 3}, "shares_within_0.3_eV_of_the_conduction_band_bottom_percent": {"Te 5p": 58, "O 2p": 18, "Y 4d": 8, "Cl 3p": 1, "the rest": 15}, "shares_of_the_highest_filled_state_percent": {"O 2p": 63, "Cl 3p": 11, "Te 5p": 10, "Te 5s": 10, "Y 4d": 3, "the rest": 2}, "shares_of_the_lowest_empty_state_percent": {"Te 5p": 61, "O 2p": 17, "Y 4d": 6, "Cl 3p": 1, "the rest": 15}}, "structure": {"cell": {"a": 7.406, "b": 6.976, "c": 9.088}, "sites": [["Y", "4c", 0.0934, 0.25, 0.0366], ["Te", "4c", 0.1862, 0.25, 0.6307], ["Cl", "4c", 0.4269, 0.25, 0.1895], ["O", "4c", 0.2417, 0.25, 0.8289], ["O", "8d", 0.1439, 0.5666, 0.0667]], "relaxed_in": "r²SCAN", "starting_structure": "a guess, made by putting other elements into another crystal's structure, and relaxing or resizing it with learned potentials"}, "ground_state": {"method": "r²SCAN", "program": "our DFT code", "energy_above_hull_meV_per_atom": 0, "magnetic_order": "none"}, "run_times": {"this_property": ["Our DFT code, r²SCAN single point with density of states (24 atoms, 48 k-points, 384-point k-mesh for the density of states): 99 s on 16 vCPUs (Intel Xeon)."]}}